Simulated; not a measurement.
{"material": "amorphous Mg₆₄Si₃₆ oxynitride with 17% N", "family": "silicate, aluminate and oxynitride glasses", "design": {"Al": 0, "Mg": 64, "Sr": 0, "La": 0, "Y": 0, "Sc": 0, "Ta": 0, "Ti": 0, "nitrogen": 17}, "nominal_atomic_percent": {"Mg": 28.4, "Si": 15.97, "O": 46.17, "N": 9.46}, "method": "One small cell of this glass, which a learned potential quenched from the melt. r²SCAN in the DFT code relaxed the atoms without spin, in a cell whose volume the potential had set, and HSE06 was run on the result. A gap lies between a cell's highest filled and lowest empty levels at Γ, so tail and defect states count. The formation energy is from the elements' crystals and O₂ and N₂ molecules, with no correction. The quench is many orders of magnitude faster than any real melt's, and the glass has no hydrogen or pores, so a deposited film may be denser or lighter. This composition may crystallise, unmix or lose nitrogen when it is really melted.", "check_against_measurements": "None of these values has been checked against measurements.", "atoms_in_the_cell": {"Mg": 23, "N": 8, "O": 37, "Si": 13}, "shows_crystalline_order": false, "formation_energy_ev_per_atom": -2.548, "r2scan_gap_ev": 3.552, "hse06_gap_ev": 4.471, "relaxation": {"converged": true, "steps": 8, "energy_change_ev": -0.088, "largest_force_left_ev_per_angstrom": 0.016}, "structure_from_the_learned_potential": {"cubic_cell_side_angstrom": 9.854, "positions_angstrom": {"Mg": [[8.387, 7.085, 9.481], [8.451, 9.251, 2.407], [4.481, 7.054, 1.855], [1.664, 0.086, 7.049], [3.717, 5.164, 5.958], [1.907, 7.449, 4.136], [3.72, 6.979, 8.668], [1.995, 2.443, 4.684], [5.984, 4.035, 8.816], [0.695, 9.615, 0.248], [1.182, 7.118, 7.344], [1.494, 2.373, 1.309], [1.42, 6.783, 0.378], [6.624, 2.484, 6.276], [5.098, 3.076, 2.471], [0.247, 0.199, 4.463], [9.385, 6.706, 2.394], [9.348, 4.771, 4.858], [1.585, 4.354, 7.923], [6.498, 6.911, 4.105], [8.686, 4.571, 8.904], [3.627, 9.688, 9.219], [6.648, 7.256, 7.265]], "N": [[3.038, 3.702, 2.287], [4.546, 0.645, 2.709], [5.107, 3.265, 7.183], [9.807, 8.817, 6.441], [8.341, 3.104, 5.266], [7.467, 3.195, 2.348], [6.082, 2.059, 4.35], [9.708, 8.175, 3.776]], "O": [[2.726, 8.403, 5.831], [2.976, 8.289, 2.648], [0.704, 1.536, 5.868], [7.808, 8.61, 8.303], [8.129, 1.177, 6.976], [7.057, 5.731, 8.435], [3.237, 1.12, 7.782], [6.966, 0.757, 1.22], [1.264, 5.888, 2.169], [0.19, 0.449, 8.439], [0.298, 6.325, 5.675], [7.652, 7.391, 5.584], [1.855, 0.833, 3.411], [5.178, 9.324, 5.171], [3.488, 5.939, 0.508], [8.211, 5.57, 1.032], [2.569, 3.439, 6.402], [9.677, 3.493, 7.536], [4.907, 8.788, 0.635], [0.938, 3.878, 3.866], [2.418, 0.549, 0.936], [5.827, 5.55, 2.507], [8.124, 5.612, 3.553], [4.876, 3.631, 0.492], [2.749, 5.892, 7.467], [4.796, 8.256, 7.619], [8.521, 0.954, 3.599], [2.163, 8.263, 8.991], [9.495, 8.132, 0.974], [5.003, 6.769, 5.549], [2.152, 3.654, 9.68], [3.713, 1.583, 5.29], [2.896, 5.704, 4.188], [7.595, 2.991, 9.524], [9.487, 1.619, 1.091], [6.529, 8.447, 2.638], [0.221, 6.045, 8.814]], "Si": [[3.748, 2.372, 6.853], [8.846, 9.619, 7.586], [3.399, 4.264, 0.691], [7.347, 4.943, 2.26], [4.337, 8.198, 6.038], [9.273, 2.353, 6.474], [5.752, 9.604, 1.763], [2.055, 4.809, 3.126], [7.69, 2.304, 3.891], [9.23, 7.672, 5.327], [4.925, 0.888, 4.406], [7.944, 2.141, 0.988], [2.909, 0.053, 2.439]]}}, "structure_relaxed_by_dft": {"cubic_cell_side_angstrom": 9.854, "positions_angstrom": {"Mg": [[8.378, 7.085, 9.491], [8.5, 9.289, 2.382], [4.454, 7.034, 1.869], [1.661, 0.113, 7.031], [3.746, 5.133, 5.963], [1.903, 7.443, 4.15], [3.717, 6.946, 8.668], [1.986, 2.427, 4.658], [5.97, 4.041, 8.809], [0.813, 9.491, 0.189], [1.187, 7.107, 7.339], [1.476, 2.36, 1.245], [1.421, 6.694, 0.378], [6.607, 2.47, 6.29], [5.094, 2.993, 2.45], [0.236, 0.191, 4.469], [9.378, 6.717, 2.401], [9.338, 4.778, 4.871], [1.579, 4.353, 7.906], [6.508, 6.945, 4.127], [8.67, 4.579, 8.876], [3.684, 9.666, 9.172], [6.66, 7.3, 7.286]], "N": [[3.02, 3.675, 2.297], [4.539, 0.634, 2.712], [5.075, 3.317, 7.151], [9.825, 8.804, 6.466], [8.315, 3.125, 5.281], [7.438, 3.228, 2.363], [6.078, 2.05, 4.345], [9.707, 8.176, 3.784]], "O": [[2.731, 8.413, 5.833], [2.964, 8.276, 2.624], [0.69, 1.533, 5.849], [7.82, 8.623, 8.328], [8.147, 1.178, 6.991], [7.03, 5.746, 8.43], [3.244, 1.123, 7.762], [6.949, 0.793, 1.217], [1.248, 5.865, 2.178], [0.222, 0.449, 8.47], [0.316, 6.334, 5.662], [7.66, 7.391, 5.613], [1.843, 0.81, 3.391], [5.189, 9.335, 5.2], [3.49, 5.912, 0.509], [8.18, 5.597, 1.046], [2.544, 3.426, 6.381], [9.681, 3.481, 7.534], [4.934, 8.791, 0.642], [0.928, 3.878, 3.893], [2.45, 0.549, 0.917], [5.82, 5.619, 2.526], [8.113, 5.636, 3.572], [4.875, 3.606, 0.498], [2.752, 5.889, 7.449], [4.776, 8.249, 7.629], [8.532, 0.981, 3.602], [2.19, 8.224, 9.036], [9.509, 8.126, 0.965], [4.997, 6.785, 5.537], [2.165, 3.669, 9.668], [3.703, 1.586, 5.264], [2.889, 5.69, 4.189], [7.576, 3.02, 9.516], [9.465, 1.671, 1.099], [6.568, 8.489, 2.653], [0.218, 6.02, 8.805]], "Si": [[3.738, 2.385, 6.83], [8.872, 9.624, 7.619], [3.401, 4.237, 0.713], [7.329, 4.984, 2.282], [4.33, 8.199, 6.04], [9.267, 2.353, 6.464], [5.77, 9.609, 1.771], [2.04, 4.792, 3.136], [7.685, 2.32, 3.896], [9.233, 7.672, 5.336], [4.923, 0.881, 4.408], [7.933, 2.19, 0.993], [2.906, 0.043, 2.425]]}}, "run_times": ["a learned potential's quench at 7 K/ps in LAMMPS, 4 melts to a run, 4 runs (401 atoms): 4,801 to 5,600 s each on 4 vCPUs (AMD EPYC).", "a learned potential's quench of 6 small cells in LAMMPS (81 atoms): 286 s on 4 vCPUs (AMD EPYC).", "r²SCAN relaxation, 6 runs (77 to 81 atoms): 21 to 33 s each on 16 vCPUs (AMD EPYC).", "r²SCAN single point, 6 runs (77 to 81 atoms): 7 to 28 s each on 16 vCPUs (AMD EPYC, Intel Xeon).", "HSE06 single point, 6 runs (77 to 81 atoms): 14 to 37 s each on 16 vCPUs (AMD EPYC, Intel Xeon)."]}